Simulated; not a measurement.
{"formula": "Pd5In2", "space_group": "Pnma", "property": "plasma frequency and Fermi velocity", "method": {"name": "r²SCAN", "program": "The DFT code and BoltzTraP2 26.3.1", "known_error": "In our tests on 28 metals, its plasma frequencies missed the measured ones by 13% in the median and were mostly too high, most of all in the magnets Fe and FeSn, at 1.7 and 2.6 times the measured."}, "notes": ["BoltzTraP2 interpolated the bands from 3960 irreducible k-points. The sums over the Fermi surface are at 300 K, without spin–orbit coupling. The plasma frequency is Drude's, unscreened. All electrons are taken to have one mean free path λ, which isn't calculated. Correlations that make electrons heavier are left out."], "structure": {"cell": {"a": 5.667, "b": 4.106, "c": 19.499}, "sites": [["Pd", "4c", 0.0705, 0.25, 0.1089], ["Pd", "4c", 0.0742, 0.25, 0.3976], ["Pd", "4c", 0.0762, 0.25, 0.252], ["Pd", "4c", 0.157, 0.25, 0.9662], ["Pd", "4c", 0.1744, 0.25, 0.6799], ["In", "4c", 0.171, 0.25, 0.5419], ["In", "4c", 0.1754, 0.25, 0.8214]], "relaxed_in": "r²SCAN", "starting_structure": "a guess, made by putting other elements into another crystal's structure, and relaxing or resizing it with learned potentials"}, "values": {"plasma_frequency_eV": 3.43, "rms_fermi_velocity_1e5_m_per_s": 5.34, "resistivity_times_mean_free_path_1e-16_ohm_m2": 24.1, "lowest_plasma_frequency_eV": 3.24, "highest_plasma_frequency_eV": 3.56, "resistivity_times_mean_free_path_along_best_axis_1e-16_ohm_m2": 22.6, "resistivity_times_mean_free_path_along_worst_axis_1e-16_ohm_m2": 27.2}, "ground_state": {"method": "r²SCAN", "program": "dft", "energy_above_hull_meV_per_atom": 4, "magnetic_order": "none"}, "notes_on_the_results": {"notes": ["The plasma frequency is 3.56 eV along a, 3.48 along c and 3.24 along b, with a root mean square of 3.43. On their own k-mesh, these sums have 0.26 states per eV and atom at the Fermi level.", "The resistivity times λ is 22.6 × 10⁻¹⁶ Ω m² along c, 23.0 along a and 27.2 along b, with a harmonic mean of 24.1."]}, "run_times": {"this_property": ["r²SCAN single point with band energies, 24 runs (28 atoms, 96 k-points): from 39 s (bands at 44 k-points) to 4.9 min (bands at 396 k-points) on 16 vCPUs, summing to 76 min.", "BoltzTraP2, band interpolation and Boltzmann transport, 5 runs (28 atoms, 15 bands): from 3 s (44 irreducible k-points) to 15 s (1,496 irreducible k-points) on 4 vCPUs (AMD EPYC), summing to 37 s.", "BoltzTraP2, band interpolation and Boltzmann transport (28 atoms, 15 bands, 3,960 irreducible k-points): 51 s on 32 vCPUs (Intel Xeon).", "Together these used 21 vCPU-hours."]}}